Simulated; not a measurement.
{"formula": "Cs2NaAcI6", "space_group": "Fm-3m", "property": "effective masses", "method": {"name": "r²SCAN+rVV10 without spin–orbit coupling or phonons, as the bare bands' conductivity masses, averaged over each edge's carriers at 300 K", "program": "The DFT code and BoltzTraP2 26.3.1", "known_error": "In our tests against HSE06 with spin–orbit coupling, r²SCAN's mean masses were 8% off for the electrons of 12 semiconductors and 13% off for the holes of nine, which were mostly too light."}, "notes": ["The distance to the next band is the least at one k-point, among the states within 0.1 eV of the edge.", "Spin–orbit coupling on its heavy atoms can change the masses markedly.", "Spin–orbit coupling splits a degenerate valence top, and in our tests on nine cubic crystals made the holes' density-of-states mass 1.8 times lighter.", "The remaining notes are on the crystal's structure and ground state.", "The gap of a halide in r²SCAN+rVV10 is typically 25 to 35% too narrow, by our tests.", "With spin–orbit coupling a gap in r²SCAN+rVV10 is usually too narrow, so it needn't be nearer the real one than the gap without."], "values": {"electron_mass_mₑ": 1.0, "electron_density_of_states_mass_mₑ": 2.3, "effective_density_of_conduction_states_at_300_K_per_cm3": 8.6e+19, "conduction_bottom_at": "Γ", "distance_to_the_next_conduction_band_eV": 0.0, "hole_mass_mₑ": 1.4, "hole_density_of_states_mass_mₑ": 5.8, "effective_density_of_valence_states_at_300_K_per_cm3": 3.5e+20, "valence_top_at": "Γ", "distance_to_the_next_valence_band_eV": 0.0}, "structure": {"cell": {"a": 12.528}, "sites": [["Cs", "8c", 0.25, 0.25, 0.25], ["Na", "4a", 0, 0, 0], ["Ac", "4b", 0.5, 0.5, 0.5], ["I", "24e", 0.244, 0, 0]], "relaxed_in": "r²SCAN+rVV10", "starting_structure": "a guess, made by putting other elements into another crystal's structure, and relaxing or resizing it with learned potentials"}, "ground_state": {"method": "r²SCAN+rVV10", "program": "dft", "energy_above_hull_meV_per_atom": 69, "magnetic_order": "none"}, "notes_on_the_results": {"notes": ["Three bands meet at the conduction bottom, to within 5 meV.", "Three bands meet at the valence top, to within 5 meV."]}, "run_times": {"this_property": ["r²SCAN+rVV10 single point with band energies, 3 runs (10 atoms, 3×3×3 k-mesh): from 48 s (bands at 10 k-points) to 58 s (bands at 25 k-points) on 4 vCPUs (Intel Xeon), summing to 2.6 min.", "r²SCAN+rVV10 single point with band energies, 4 runs (10 atoms, 3×3×3 k-mesh): from 24 s (bands at 57 k-points) to 98 s (bands at 320 k-points) on 16 vCPUs (Intel Xeon), summing to 4.0 min.", "BoltzTraP2, band interpolation and Boltzmann transport (10 atoms, 10 bands, 236 irreducible k-points): 7 s on 4 vCPUs (Intel Xeon).", "Together these used 75 vCPU-minutes."]}}